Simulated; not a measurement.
{"property": "energy of slip along a plane", "host": "GaSb", "host_structure": "zinc-blende", "slip": "slip by 1/2[1 -1 0] on (1 1 1), in the shuffle set", "condition": "−2% of biaxial strain", "series": ["The slip by 1/2[1 -1 0] on (1 1 1), in the shuffle set in zinc-blende GaSb, by biaxial strain"], "definition": "It's the generalised stacking-fault energy: the excess over the perfect crystal, for each unit of area, as the crystal above a plane slips on that below. Its highest value is the unstable fault energy, and isn't a dislocation's Peierls barrier. On the straight path the atoms and the cell relax only along the normal. Its second half mirrors its first. On the free path they also relax sideways, at right angles to the vector. No atom relaxes along the vector, and the plane keeps its smallest cell, so a lower route may exist. The strain lies in the fault's plane, and the crystal is free along the normal.", "method": "r²SCAN, with plane waves and PAW, in a leaning periodic cell of 12 atoms with no vacuum, and one slip plane in its 21 Å. The learned potential PET-MAD mapped 165 shifts, up to 1.5 Å to either side of the straight path, in the unstrained neutral crystal. Its lowest route gave the free path's starts. The plane waves faded out smoothly about a cutoff of 360 eV, with Gaussian smearing of 0.05 eV, and energies are taken to zero width. It was relaxed on 6×6×1 (generalised) k-points, and its energy is on 11×11×1 (generalised). The DFT code's search for lower electronic states ran on each final structure, and included magnetic ones. HSE06, PBEsol and LDA repeated the highest points as single points on r²SCAN's structures, at 300, 300 and 300 eV. The structures were scaled by 0.997 for PBEsol and 0.986 for LDA, which brings the pure host to that functional's own volume. HSE06 took the coarser mesh, and its energies add r²SCAN's change from that to the finer one. There is no spin–orbit coupling, and no vibration or temperature. Neighbours are listed out to 3.24 Å, or to 1.22 times the nearest one's distance if that is more.", "known_errors": "The energy of slip hasn't been checked against measurements. Cells half as long again moved six curves' tops by 0.3% on average. A search on a wider grid, with about four times the points, found no lower unbroken path for any of 20 curves drawn at random. The effect of strain or of carriers hasn't been checked against measurements.", "doubts": ["Some of these results are doubtful; see the notes after them."], "geometry_r2SCAN": {"vector_in_the_printed_cells_ang": [2.125, -3.68, 0.0], "its_length_ang": 4.25, "gap_between_the_atomic_planes_ang": 2.65}, "straight_path": {"highest_energy_mJ_per_m2": {"r2SCAN": 1012, "HSE06": 1053, "PBEsol": 802, "LDA": 837}, "agreement": "The methods agree on the sign. They span 251, or 27% of their mean size.", "its_share_of_the_vector": 0.5, "steepest_slope_r2SCAN_GPa": 8.37, "curve_r2SCAN": {"share_of_the_vector": [0.062, 0.125, 0.188, 0.25, 0.312, 0.375, 0.438, 0.5], "energy_mJ_per_m2": [22.1, 88.8, 201, 358, 557, 776, 952, 1012], "restoring_stress_GPa": [1.66, 3.36, 5.07, 6.74, 8.07, 7.88, 5.05, 0.0], "expansion_along_the_normal_ang": [-0.01, -0.01, -0.02, -0.03, -0.03, 0.01, 0.04, 0.09], "gap_on_the_mesh_eV": [0.9, 0.81, 0.71, 0.55, 0.25, 0.0, 0.0, 0.0], "shortest_distance_across_the_plane_ang": ["Ga–Sb 2.65", "Ga–Sb 2.67", "Ga–Sb 2.70", "Ga–Sb 2.74", "Ga–Sb 2.81", "Ga–Sb 2.91", "Ga–Sb 3.06", "Ga–Sb 3.22"]}, "at_the_highest_point_r2SCAN": {"on_the_coarser_mesh_mJ_per_m2": 987, "nearest_inequivalent_atoms": [{"element": "Ga", "height_ang": -4.91, "neighbours_ang": "3 Sb at 2.626, 1 Sb at 2.663", "bader_charge_e": 0.34}, {"element": "Sb", "height_ang": -2.24, "neighbours_ang": "4 Ga at 2.662", "bader_charge_e": -0.31}, {"element": "Ga", "height_ang": -1.21, "neighbours_ang": "3 Sb at 2.662, 2 Sb at 3.220", "bader_charge_e": 0.37}, {"element": "Sb", "height_ang": 1.21, "neighbours_ang": "3 Ga at 2.669, 2 Ga at 3.220", "bader_charge_e": -0.4}, {"element": "Ga", "height_ang": 2.26, "neighbours_ang": "4 Sb at 2.669", "bader_charge_e": 0.35}, {"element": "Sb", "height_ang": 4.93, "neighbours_ang": "3 Ga at 2.624, 1 Ga at 2.667", "bader_charge_e": -0.36}], "cell_ang": [[4.25, 0.0, 0.0], [2.125, 3.68, 0.0], [-1.062, 1.84, 21.524]], "atoms_ang": ["Sb 2.125 3.680 1.285", "Ga 2.125 1.227 2.213", "Sb 2.125 1.227 4.867", "Ga 4.250 2.454 5.803", "Sb 4.250 2.454 8.466", "Ga 2.125 3.680 9.500", "Sb 3.187 1.840 11.920", "Ga 1.062 3.067 12.972", "Sb 1.062 3.067 15.639", "Ga 3.187 4.294 16.569", "Sb 3.187 4.294 19.226", "Ga 3.187 1.840 20.154"]}}, "free_path": {"highest_energy_mJ_per_m2": {"r2SCAN": 931, "HSE06": 984, "PBEsol": 713, "LDA": 740}, "agreement": "The methods agree on the sign. They span 271, or 32% of their mean size.", "its_share_of_the_vector": 0.5, "curve_r2SCAN": {"share_of_the_vector": [0.062, 0.125, 0.188, 0.25, 0.312, 0.375, 0.438, 0.5, 0.562, 0.625, 0.688, 0.75, 0.812, 0.875, 0.938], "energy_mJ_per_m2": [22.2, 88.4, 199, 353, 542, 739, 888, 931, 888, 739, 542, 353, 199, 88.4, 22.2], "restoring_stress_GPa": [1.67, 3.32, 4.99, 6.52, 7.58, 6.73, 4.12, 0.0, -4.12, -6.73, -7.58, -6.52, -4.99, -3.32, -1.67], "expansion_along_the_normal_ang": [-0.01, -0.01, -0.02, -0.04, -0.04, -0.03, -0.04, 0.0, -0.04, -0.03, -0.04, -0.04, -0.02, -0.01, -0.01], "move_to_the_side_ang": [0.0, -0.04, -0.08, -0.15, -0.25, -0.44, -0.56, -0.67, -0.56, -0.44, -0.25, -0.15, -0.08, -0.04, 0.0], "gap_on_the_mesh_eV": [0.91, 0.81, 0.72, 0.51, 0.18, 0.0, 0.0, 0.0, 0.0, 0.0, 0.18, 0.51, 0.72, 0.81, 0.91], "shortest_distance_across_the_plane_ang": ["Ga–Sb 2.66", "Ga–Sb 2.67", "Ga–Sb 2.70", "Ga–Sb 2.74", "Ga–Sb 2.80", "Ga–Sb 2.89", "Ga–Sb 3.02", "Ga–Sb 3.17", "Ga–Sb 3.02", "Ga–Sb 2.89", "Ga–Sb 2.80", "Ga–Sb 2.74", "Ga–Sb 2.70", "Ga–Sb 2.67", "Ga–Sb 2.66"]}, "at_the_highest_point_r2SCAN": {"on_the_coarser_mesh_mJ_per_m2": 900, "nearest_inequivalent_atoms": [{"element": "Ga", "height_ang": -4.84, "neighbours_ang": "2 Sb at 2.624, 1 Sb at 2.638, 1 Sb at 2.658", "bader_charge_e": 0.34}, {"element": "Sb", "height_ang": -2.2, "neighbours_ang": "1 Ga at 2.625, 1 Ga at 2.658, 2 Ga at 2.684", "bader_charge_e": -0.31}, {"element": "Ga", "height_ang": -1.16, "neighbours_ang": "1 Sb at 2.625, 2 Sb at 2.684, 2 Sb at 3.170", "bader_charge_e": 0.37}, {"element": "Sb", "height_ang": 1.16, "neighbours_ang": "1 Ga at 2.648, 2 Ga at 2.689, 2 Ga at 3.170", "bader_charge_e": -0.4}, {"element": "Ga", "height_ang": 2.23, "neighbours_ang": "1 Sb at 2.648, 1 Sb at 2.662, 2 Sb at 2.689", "bader_charge_e": 0.35}, {"element": "Sb", "height_ang": 4.89, "neighbours_ang": "3 Ga at 2.624, 1 Ga at 2.662", "bader_charge_e": -0.36}], "cell_ang": [[4.25, 0.0, 0.0], [2.125, 3.68, 0.0], [-1.638, 1.508, 21.432]], "atoms_ang": ["Sb 2.306 3.785 1.328", "Ga 2.309 1.333 2.261", "Sb 2.335 1.348 4.912", "Ga 4.468 2.580 5.855", "Sb 4.232 2.444 8.500", "Ga 2.071 3.649 9.538", "Sb 2.818 1.627 11.861", "Ga 0.667 2.838 12.928", "Sb 0.665 2.837 15.590", "Ga 2.790 4.065 16.520", "Sb 2.801 4.071 19.176", "Ga 2.803 1.618 20.106"]}}, "perfect_crystal_r2SCAN": {"space_group": "F-43m (216)", "unstrained_cell_to_which_the_indices_refer": {"a_ang": 6.132, "b_ang": 6.132, "c_ang": 6.132, "alpha": 90.0, "beta": 90.0, "gamma": 90.0}, "bulk_modulus_at_fixed_shape_and_sites_GPa": 54, "unstrained_gap_eV": 0.42, "stress_xx_yy_zz_GPa_tension_positive": [-2.7, -2.7, -0.1], "atoms": [{"element": "Sb", "neighbours_ang": "3 Ga at 2.621, 1 Ga at 2.650", "bader_charge_e": -0.38}, {"element": "Ga", "neighbours_ang": "3 Sb at 2.621, 1 Sb at 2.650", "bader_charge_e": 0.38}]}, "notes_on_the_results": {"doubts": ["In HSE06 the DFT code warned of gap_may_close. That is a numerical caution on a cell with little or no gap, and not a finding."]}, "run_times": ["r²SCAN relaxation of the perfect crystal, in the DFT code (2 atoms): 9 s on 8 vCPUs (AMD EPYC).", "a search of paths of slip on the learned potential PET-MAD (8 atoms): 23 s on 16 vCPUs (AMD EPYC).", "r²SCAN single points of the perfect crystal, in the DFT code (12 atoms): 52 s on 8 vCPUs (Intel Xeon).", "r²SCAN relaxations and single points along a slip, in the DFT code, 3 runs (12 atoms): 87 to 741 s each on 16 vCPUs (AMD EPYC 9755, Intel Xeon 6975P-C, Intel Xeon Platinum 8375C).", "HSE06 single points on r²SCAN's structures, in the DFT code (12 atoms): 118 s on 16 vCPUs (Intel Xeon).", "PBEsol search for the perfect crystal's volume, in the DFT code (2 atoms): 5 s on 8 vCPUs (AMD EPYC).", "PBEsol single points on r²SCAN's structures, in the DFT code (12 atoms): 37 s on 16 vCPUs (AMD EPYC).", "LDA search for the perfect crystal's volume, in the DFT code (2 atoms): 4 s on 8 vCPUs (AMD EPYC).", "LDA single points on r²SCAN's structures, in the DFT code (12 atoms): 137 s on 16 vCPUs (Intel Xeon)."]}